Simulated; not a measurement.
{"material": "amorphous Si₄₈Y₄₁La₁₁ oxynitride with 17% N", "family": "silicate, aluminate and oxynitride glasses", "design": {"Al": 0, "Mg": 0, "Sr": 0, "La": 11, "Y": 41, "Sc": 0, "Ta": 0, "Ti": 0, "nitrogen": 17}, "nominal_atomic_percent": {"Si": 18.43, "Y": 15.75, "La": 4.22, "O": 51.12, "N": 10.47}, "method": "One small cell of this glass, which a learned potential quenched from the melt. r²SCAN in the DFT code relaxed the atoms without spin, in a cell whose volume the potential had set, and HSE06 was run on the result. A gap lies between a cell's highest filled and lowest empty levels at Γ, so tail and defect states count. The formation energy is from the elements' crystals and O₂ and N₂ molecules, with no correction. The quench is many orders of magnitude faster than any real melt's, and the glass has no hydrogen or pores, so a deposited film may be denser or lighter. This composition may crystallise, unmix or lose nitrogen when it is really melted.", "check_against_measurements": "None of these values has been checked against measurements.", "atoms_in_the_cell": {"La": 3, "N": 8, "O": 42, "Si": 15, "Y": 13}, "shows_crystalline_order": false, "formation_energy_ev_per_atom": -3.027, "r2scan_gap_ev": 3.306, "hse06_gap_ev": 4.253, "relaxation": {"converged": true, "steps": 10, "energy_change_ev": -0.16, "largest_force_left_ev_per_angstrom": 0.043}, "structure_from_the_learned_potential": {"cubic_cell_side_angstrom": 10.316, "positions_angstrom": {"La": [[1.142, 9.644, 3.451], [5.082, 7.77, 8.613], [7.304, 3.856, 7.848]], "N": [[4.885, 3.864, 7.134], [8.146, 4.018, 0.037], [3.954, 1.634, 8.511], [6.405, 1.522, 6.952], [5.606, 8.285, 3.92], [9.511, 9.523, 8.018], [3.803, 4.084, 9.845], [3.727, 1.617, 5.871]], "O": [[3.116, 9.57, 7.718], [6.728, 8.918, 7.336], [5.763, 10.111, 1.89], [0.273, 4.414, 9.288], [9.801, 0.748, 3.166], [1.783, 4.561, 3.709], [4.481, 7.703, 6.155], [0.077, 8.698, 0.196], [9.669, 6.108, 0.832], [5.37, 9.735, 9.614], [7.322, 5.629, 2.848], [5.045, 7.123, 0.762], [3.42, 8.709, 2.036], [0.306, 3.707, 1.516], [0.463, 6.648, 7.813], [9.81, 5.261, 4.348], [7.75, 3.07, 5.116], [2.91, 7.937, 9.931], [5.778, 4.078, 1.446], [1.88, 1.762, 3.8], [0.978, 9.969, 5.924], [6.11, 2.271, 9.986], [8.76, 0.408, 10.315], [8.052, 7.496, 9.701], [3.416, 5.944, 7.782], [7.522, 2.375, 2.182], [3.574, 1.81, 0.848], [4.184, 2.978, 3.564], [9.14, 8.585, 5.541], [4.852, 5.562, 4.55], [6.915, 0.533, 4.499], [1.125, 0.558, 9.417], [3.916, 0.097, 3.794], [5.893, 5.529, 8.855], [8.437, 8.21, 1.907], [2.747, 6.068, 1.658], [1.902, 6.506, 5.306], [6.99, 6.646, 5.655], [9.014, 1.022, 6.099], [9.015, 5.101, 7.274], [0.511, 7.347, 3.309], [1.247, 4.037, 6.873]], "Si": [[4.803, 9.283, 2.838], [4.763, 2.175, 7.107], [9.709, 9.864, 6.38], [9.759, 4.499, 0.374], [0.958, 5.967, 4.074], [10.052, 10.027, 9.546], [0.283, 5.013, 7.76], [3.459, 7.325, 1.025], [9.2, 7.655, 0.567], [5.484, 6.994, 5.019], [4.355, 2.508, 9.906], [7.516, 1.537, 5.604], [4.382, 4.821, 8.48], [6.97, 3.114, 0.856], [3.459, 1.671, 4.2]], "Y": [[6.25, 3.988, 3.669], [6.818, 5.993, 0.813], [5.302, 9.8, 5.767], [2.181, 7.727, 7.107], [8.476, 7.41, 7.394], [10.234, 2.993, 3.569], [1.99, 1.118, 7.352], [7.108, 0.189, 8.808], [8.494, 7.034, 3.893], [2.83, 3.928, 1.707], [3.281, 10.165, 10.025], [3.133, 4.639, 5.674], [7.84, 0.177, 2.316]]}}, "structure_relaxed_by_dft": {"cubic_cell_side_angstrom": 10.316, "positions_angstrom": {"La": [[1.126, 9.673, 3.45], [5.18, 7.759, 8.587], [7.303, 3.856, 7.886]], "N": [[4.892, 3.854, 7.143], [8.121, 4.045, 0.041], [4.005, 1.626, 8.527], [6.436, 1.555, 6.922], [5.542, 8.287, 3.897], [9.51, 9.534, 8.026], [3.778, 4.094, 9.852], [3.749, 1.621, 5.867]], "O": [[3.225, 9.547, 7.671], [6.744, 8.962, 7.301], [5.681, 10.161, 1.912], [0.278, 4.407, 9.314], [9.76, 0.734, 3.174], [1.787, 4.603, 3.701], [4.506, 7.7, 6.168], [0.086, 8.66, 0.184], [9.617, 6.103, 0.858], [5.467, 9.688, 9.631], [7.335, 5.613, 2.901], [5.032, 7.106, 0.771], [3.38, 8.733, 1.95], [0.264, 3.71, 1.537], [0.456, 6.645, 7.853], [9.816, 5.283, 4.38], [7.829, 3.012, 4.992], [2.966, 7.946, 9.839], [5.781, 4.095, 1.472], [1.818, 1.788, 3.872], [0.992, 9.967, 5.939], [6.11, 2.306, 9.987], [8.796, 0.388, 0.01], [8.052, 7.485, 9.665], [3.438, 5.925, 7.777], [7.526, 2.365, 2.158], [3.59, 1.827, 0.859], [4.132, 2.984, 3.564], [9.147, 8.601, 5.538], [4.84, 5.559, 4.557], [6.913, 0.493, 4.488], [1.181, 0.495, 9.438], [3.809, 0.09, 3.783], [5.901, 5.498, 8.881], [8.398, 8.194, 1.875], [2.681, 6.099, 1.584], [1.904, 6.507, 5.345], [6.979, 6.684, 5.637], [9.016, 1.009, 6.096], [9.014, 5.093, 7.28], [0.515, 7.368, 3.352], [1.246, 4.058, 6.896]], "Si": [[4.737, 9.292, 2.826], [4.79, 2.17, 7.107], [9.725, 9.862, 6.389], [9.735, 4.504, 0.38], [0.958, 5.986, 4.109], [10.086, 10.006, 9.561], [0.274, 5.015, 7.785], [3.444, 7.324, 0.955], [9.186, 7.648, 0.542], [5.465, 6.998, 5.007], [4.351, 2.527, 9.919], [7.533, 1.519, 5.561], [4.39, 4.811, 8.487], [6.958, 3.132, 0.86], [3.412, 1.683, 4.208]], "Y": [[6.228, 3.977, 3.666], [6.824, 6.013, 0.863], [5.254, 9.799, 5.787], [2.222, 7.68, 7.19], [8.502, 7.408, 7.372], [10.149, 3.003, 3.598], [2.063, 1.051, 7.386], [7.152, 0.205, 8.766], [8.509, 7.041, 3.889], [2.79, 3.967, 1.682], [3.407, 10.161, 10.043], [3.116, 4.625, 5.674], [7.789, 0.173, 2.273]]}}, "run_times": ["a learned potential's quench at 7 K/ps in LAMMPS, 4 melts to a run, 4 runs (401 atoms): 3,026 to 5,738 s each on 4 vCPUs (AMD EPYC, Intel Xeon).", "a learned potential's quench of 6 small cells in LAMMPS (81 atoms): 367 s on 4 vCPUs (AMD EPYC).", "r²SCAN relaxation, 6 runs (81 to 83 atoms): 29 to 76 s each on 16 vCPUs (AMD EPYC).", "r²SCAN single point, 6 runs (81 to 83 atoms): 6 to 9 s each on 16 vCPUs (AMD EPYC).", "HSE06 single point, 6 runs (81 to 83 atoms): 13 to 23 s each on 16 vCPUs (AMD EPYC, Intel Xeon)."]}